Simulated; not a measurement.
{"formula": "HfPt5Ge", "space_group": "P4/mmm", "property": "Bader charges", "method": {"name": "r²SCAN, with Bader's analysis of the density", "program": "our DFT code", "known_error": "In our tests on over 100 crystals, our DFT code's and VASP's mean charges of an element differed by 0.01 e in the median, and by about 0.3 e at most, in perchlorates, where our DFT code's match a calculation with all the electrons."}, "notes": ["Sites are numbered by element in the order of the structure's list, and are given only where an element's atoms differ by 0.05 e or more.", "A Bader charge is not an oxidation state: in a salt it's usually smaller, and in an alloy it also counts how the atoms share the space.", "Our own script averages the atoms' charges, and gives any maximum of the density on a bond between two like atoms of a non-metal or metalloid to those atoms.", "Electrons between the atoms, as in an electride, count as an atom's unless the density has a maximum there.", "The values leave out spin–orbit coupling."], "structure": {"cell": {"a": 4.029, "c": 7.017}, "sites": [["Hf", "1a", 0, 0, 0], ["Pt", "1c", 0.5, 0.5, 0], ["Pt", "4i", 0, 0.5, 0.2807], ["Ge", "1d", 0.5, 0.5, 0.5]], "relaxed_in": "r²SCAN", "starting_structure": "a guess, made by putting other elements into another crystal's structure, and relaxing or resizing it with learned potentials"}, "values": {"mean_charges_e": {"Hf": 2.03, "Pt": -0.55, "Ge": 0.74}, "charges_of_unlike_sites_e": {"Pt1": -0.6, "Pt2": -0.54}, "mean_basin_volumes_Å3": {"Hf": 11.3, "Pt": 18.3, "Ge": 11.3}}, "ground_state": {"method": "r²SCAN", "program": "our DFT code", "energy_above_hull_meV_per_atom": 0, "magnetic_order": "none"}, "run_times": {"this_property": ["Our DFT code, r²SCAN single point with Bader charges (7 atoms, 720 k-points): 21 s on 4 vCPUs (AMD EPYC)."]}}